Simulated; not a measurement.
{"property": "cleavage with guests", "host": "Rh", "host_structure": "fcc", "plane": "(1 1 1)", "guest": "B between sites", "coverage": "4.0 per nm², which is 1 in 4 of the plane's own cells", "series": ["The cleavage of fcc Rh on (1 1 1), with guests between sites, 1 in 4 cells", "The cleavage of fcc Rh on (1 1 1), with B between sites"], "definition": "The guests lie in an ordered sheet at the cut. The work of separation is the energy to part the crystal at a cut, per unit area, and so is the sum of the two new faces' energies. The rigid one moves the two sides apart with no atom relaxed, and the traction is its slope with the opening. The relaxed work's change for each guest is the guest's energy on the new face less that in the crystal, which is the segregation energy in Rice and Wang's theory of embrittlement. A negative one weakens the crystal. The number of guests is fixed, as in a fast fracture, and every cell is neutral. The relaxed work takes them from their lowest form in the crystal to their lowest on a face, and the rigid one parts the crystal as it has relaxed around them. The rigid values are those of one cut. The cut one layer further along, or one that leaves the guests on the other half, can be weaker. Other defects of the same atoms in the crystal, such as a guest on a host atom's site, with that atom pushed out, weren't searched, and may be lower. The z axis is the plane's normal, so a slab's upper face is (1 1 1).", "method": "r²SCAN in VASP 6.6.1 (a patched build), on 28 sites that are 15.4 Å thick, in a cell of 5.37 × 5.37 Å at 60°, with about 12.5 Å of vacuum once they're apart. The learned potential PET-MAD ranked the plane's cuts, of which r²SCAN's lowest was taken, and searched the clean faces for a reconstruction in this cell. It then relaxed the guest from a grid over the faces and from just under them, and from the crystal's empty spheres near the cut, in 134 relaxations. r²SCAN relaxed the lowest forms, and every value and structure here is DFT's. In the crystal the plane's lattice and the cell's lean were held, and its height relaxed on the coarser mesh, so the traction at no opening isn't quite zero. The guest was given no moment of its own in its relaxations. In the guest's relaxations, the host's own atoms were given moments only on a face whose clean form has some. Proposed forms in which a layer peels off, or a whole dense plane of a clean face slides onto other sites, were left out, since in a metastable crystal they begin another phase. The slab's middle, with 4 of its atoms, was held as in the crystal. The rest was relaxed on 25 k-points, and the energy is on 75 k-points, with Methfessel–Paxton smearing of 0.16 eV and, where its faces differ, a dipole correction. A relaxation had that only if the slab has a gap and its two vacuum levels differ by over 1 eV. The closed cell has the same points in the plane, and its cut was opened by lengthening its third vector, with fewer points along that as it opens, which can move the curve's tail by up to 3% of the work. All values are from plane waves to 600 eV and the PAW datasets Rh_sv_GW and B_GW. Stresses were corrected for the basis's Pulay stress. Moments, parallel on each face, were tried on any d elements among the atoms that lose bonds. A magnetic state is given if it's over 4 meV lower, so where moments are just setting in, a traction can be too high by a few per cent of the peak. PBEsol, RPBE and r²SCAN+rVV10 repeated the key energies, and the traction at r²SCAN's peak, as single points on its structures, strained to their own lattices, but for r²SCAN+rVV10, which is on r²SCAN's. The other functionals had the starting moments of r²SCAN's magnetic states, and tried no others. Bader's charges are from critic2. Neighbours are listed out to 3.28 Å, or to 1.22 times the nearest one's distance if that is more, and gaps are those on the k-mesh. There is no spin–orbit coupling, zero-point motion or temperature.", "known_errors": "Values of this sort haven't been checked against measurements. In a few tests, a finer k-mesh, a thicker slab or single points in a second code, our DFT code, moved a guest's change in the relaxed work by about 0.01 eV, or under 1% of its cell's work. A harder search of 9 random cases moved none by over 0.01 eV. Those forms are included, but a face, or a guest on a site, may have a lower one too. The changes in the rigid work and the traction depend far more on the guest's form, and on how it lies to the cut: with N in AlN, two equally low forms give the first as 0.0 and −1.0 eV. ", "doubts": ["Some of these results are doubtful; see the notes after them."], "change_in_the_relaxed_work_eV_per_guest": {"r2SCAN": -0.15, "PBEsol": -0.12, "RPBE": 0.05, "r2SCAN+rVV10": -0.2}, "agreement_on_that_change": "The methods disagree on the sign. They span 0.25 eV, or 192% of their mean size.", "change_in_the_relaxed_work_percent": {"r2SCAN": -2.2, "PBEsol": -1.6, "RPBE": 0.8, "r2SCAN+rVV10": -2.4}, "change_in_the_rigid_work_eV_per_guest": {"r2SCAN": 0.05, "PBEsol": 0.07, "RPBE": 0.27, "r2SCAN+rVV10": 0.0}, "change_in_the_peak_traction_percent": {"r2SCAN": -2.6, "PBEsol": -2.8, "RPBE": 1.2, "r2SCAN+rVV10": -3.1}, "agreement_on_the_traction's_change": "A method is within 1.5 percentage points of zero, so the sign is unsure. The methods span 4.3 percentage points, or 177% of their mean size.", "relaxed_work_of_separation_J_per_m2": {"with_guests": {"r2SCAN": 4.44, "PBEsol": 4.83, "RPBE": 3.68, "r2SCAN+rVV10": 5.19}, "clean": {"r2SCAN": 4.54, "PBEsol": 4.91, "RPBE": 3.65, "r2SCAN+rVV10": 5.32}}, "peak_traction_GPa": {"with_guests": {"r2SCAN": 33.6, "PBEsol": 36.8, "RPBE": 30.1, "r2SCAN+rVV10": 35.9}, "clean": {"r2SCAN": 34.5, "PBEsol": 37.8, "RPBE": 29.8, "r2SCAN+rVV10": 37.1}}, "cut": {"bonds_broken_in_the_cell": "12 Rh–Rh of 2.69 Å", "outermost_atoms": "4 Rh on both faces", "gap_between_its_atomic_planes_ang": 2.19}, "perfect_crystal_r2SCAN": {"space_group": "Fm-3m (225)", "conventional_cell_to_which_the_indices_refer": {"a_ang": 3.8}, "atoms": [{"element": "Rh", "neighbours_ang": "12 Rh at 2.687", "bader_charge_e": 0.0}]}, "guest_in_the_crystal_r2SCAN": {"distance_from_the_cut's_middle_ang": 0.0, "neighbours_ang": "6 Rh at 2.026", "bader_charge_e": 0.33, "expansion_along_the_normal_on_the_coarser_mesh_ang": 0.25, "that_on_the_finer_mesh_estimated_from_its_remaining_stress_ang": 0.22, "starts_on_the_coarser_mesh": [{"start": "one of the search's", "ended": "as the one given"}, {"start": "a shake of the best", "energy_eV": 0.0}], "structure": {"cell_ang": [[5.374, 0.0, 0.0], [2.687, 4.654, 0.0], [-2.687, -1.551, 15.609]], "atoms_ang": ["Rh 1.397 0.743 1.213", "Rh 2.687 1.562 3.397", "Rh 4.030 2.326 5.593", "Rh 5.374 3.101 7.792", "Rh 6.718 3.877 9.991", "Rh 8.061 4.640 12.187", "Rh 9.350 5.460 14.371", "Rh 2.687 3.101 1.143", "Rh 4.020 3.871 3.397", "Rh 5.374 4.653 5.593", "Rh 6.718 5.428 7.792", "Rh 8.061 6.204 9.991", "Rh 9.416 6.986 12.187", "Rh 10.748 7.755 14.441", "Rh 3.976 0.743 1.213", "Rh 5.374 1.550 3.415", "Rh 6.718 2.326 5.593", "Rh 8.061 3.101 7.792", "Rh 9.404 3.877 9.991", "Rh 10.748 4.653 12.168", "Rh 12.146 5.460 14.371", "Rh 5.374 3.164 1.213", "Rh 6.728 3.871 3.397", "Rh 8.061 4.652 5.593", "Rh 9.405 5.428 7.792", "Rh 10.748 6.204 9.991", "Rh 12.081 6.986 12.187", "Rh 13.435 7.693 14.371", "B 5.374 1.550 -0.013"]}}, "guest_on_a_face_r2SCAN": {"face": "upper", "height_over_the_host's_outermost_atom_ang": 1.12, "neighbours_ang": "3 Rh at 1.963", "bader_charge_e": 0.42, "work_function_eV": {"upper_face": 5.48, "lower_face": 5.14}, "starts_on_the_coarser_mesh": [{"start": "one of the search's", "ended": "as the one given"}, {"start": "one of the search's", "energy_eV": 0.3, "face": "upper", "height_over_the_host's_outermost_atom_ang": 1.15, "neighbours_ang": "3 Rh at 1.972"}, {"start": "one of the search's", "energy_eV": 0.05, "face": "upper", "height_over_the_host's_outermost_atom_ang": -1.19, "neighbours_ang": "3 Rh at 2.007, 3 Rh at 2.067, 3 Rh at 3.244"}, {"start": "a shake of the best", "energy_eV": 0.0}], "structure": {"cell_ang": [[5.374, 0.0, 0.0], [2.687, 4.654, 0.0], [0.0, 0.0, 25.7]], "atoms_ang": ["Rh 1.345 0.776 6.303", "Rh 2.688 1.551 8.453", "Rh 4.031 2.327 10.627", "Rh 5.375 3.103 12.832", "Rh 6.725 3.882 15.027", "Rh 8.062 4.654 17.231", "Rh 9.459 5.460 19.433", "Rh 2.688 3.102 6.303", "Rh 4.033 3.877 8.442", "Rh 5.375 4.654 10.627", "Rh 6.718 5.430 12.832", "Rh 8.062 6.197 15.027", "Rh 9.395 6.988 17.211", "Rh 10.749 7.696 19.433", "Rh 4.031 0.776 6.303", "Rh 5.375 1.554 8.442", "Rh 6.719 2.327 10.627", "Rh 8.062 3.103 12.832", "Rh 9.399 3.882 15.027", "Rh 10.749 4.641 17.211", "Rh 12.040 5.460 19.433", "Rh 5.375 3.103 6.299", "Rh 6.716 3.877 8.442", "Rh 8.062 4.654 10.618", "Rh 9.406 5.430 12.832", "Rh 10.749 6.206 15.052", "Rh 12.104 6.988 17.211", "Rh 13.436 7.757 19.349", "B 0.001 0.000 20.552"]}}, "clean_slab_r2SCAN": {"work_function_eV": 5.12, "largest_move_from_the_crystal's_sites_ang": 0.05}, "rigid_opening_with_guests_r2SCAN": {"columns": ["opening_ang", "energy_J_per_m2", "traction_GPa", "largest_moment_muB"], "rows": ["0 | 0.0 | 1.32 | –", "0.25 | 0.407 | 26.9 | –", "0.45 | 1.023 | 33.2 | –", "0.53 | 1.29 | 33.6 | –", "0.65 | 1.69 | 32.8 | –", "0.9 | 2.457 | 28.1 | –", "1.4 | 3.545 | 16.0 | 0.48", "2.2 | 4.303 | 4.94 | 0.55", "apart | 4.623 | – | 0.56"]}, "rigid_opening_clean_r2SCAN": {"columns": ["opening_ang", "energy_J_per_m2", "traction_GPa"], "rows": ["0 | 0.0 | 0.17", "0.25 | 0.437 | 29.2", "0.45 | 1.093 | 34.5", "0.65 | 1.77 | 32.6", "0.9 | 2.513 | 26.8", "1.4 | 3.545 | 15.1", "2.2 | 4.276 | 4.88", "apart | 4.594 | –"]}, "notes_on_the_results": {"doubts": ["From either of two starts, a single point for PBEsol's value kept under half the moments of the state that it repeats, so it may be another magnetic state's.", "From either of two starts, a single point for RPBE's value kept under half the moments of the state that it repeats, so it may be another magnetic state's.", "r²SCAN gave the host's atoms at the faces moments of up to 0.56 μB, though the crystal isn't a magnet. It tends to overstate metals' magnetism."]}, "run_times": ["r²SCAN relaxation of the crystal, in VASP (1 atoms): 168 s on 16 vCPUs (AMD EPYC).", "a search of cuts and their faces on the learned potential PET-MAD (7 atoms): 60 s on 16 vCPUs (Intel Xeon).", "r²SCAN relaxation of a slab, in VASP (7 atoms): 399 s on 16 vCPUs (AMD EPYC).", "r²SCAN trial of moments, in VASP (7 atoms): 632 s on 16 vCPUs (AMD EPYC).", "r²SCAN relaxation of a slab, from a shake, in VASP (7 atoms): 745 s on 16 vCPUs (AMD EPYC).", "a search of faces in a wider cell on the learned potential PET-MAD (28 atoms): 215 s on 16 vCPUs (AMD EPYC).", "r²SCAN relaxation of a slab, in VASP, 4 runs (28 to 29 atoms): 482 to 2,263 s each on 32 vCPUs (AMD EPYC).", "r²SCAN trial of moments, in VASP (28 atoms): 1,344 s on 32 vCPUs (AMD EPYC).", "r²SCAN relaxation of a slab, from a shake, in VASP, 2 runs (28 to 29 atoms): 3,017 to 6,677 s each on 32 vCPUs (AMD EPYC).", "a search of a guest's sites on the learned potential PET-MAD (28 atoms): 67 s on 16 vCPUs (AMD EPYC).", "r²SCAN single point of the closed cell, in VASP, 3 runs (28 to 29 atoms): 384 to 1,066 s each on 32 vCPUs (AMD EPYC, Intel Xeon).", "r²SCAN single point of a slab, in VASP, 4 runs (28 to 29 atoms): 1,543 to 3,132 s each on 32 vCPUs (AMD EPYC, Intel Xeon).", "r²SCAN single point of a partly opened cut, in VASP, 13 runs (28 to 29 atoms): 842 to 7,939 s each on 32 vCPUs (AMD EPYC, Intel Xeon).", "PBEsol relaxation of the crystal, in VASP (1 atoms): 27 s on 16 vCPUs (AMD EPYC).", "PBEsol single point of the closed cell, in VASP, 2 runs (28 to 29 atoms): 501 to 718 s each on 32 vCPUs (AMD EPYC).", "PBEsol single point of a slab, in VASP, 5 runs (28 to 29 atoms): 475 to 4,693 s each on 32 vCPUs (AMD EPYC, Intel Xeon).", "PBEsol single point of a partly opened cut, in VASP, 2 runs (28 to 29 atoms): 564 to 973 s each on 32 vCPUs (AMD EPYC).", "RPBE relaxation of the crystal, in VASP (1 atoms): 35 s on 16 vCPUs (AMD EPYC).", "RPBE single point of the closed cell, in VASP, 2 runs (28 to 29 atoms): 401 to 604 s each on 32 vCPUs (AMD EPYC, Intel Xeon).", "RPBE single point of a slab, in VASP, 5 runs (28 to 29 atoms): 646 to 4,886 s each on 32 vCPUs (AMD EPYC, Intel Xeon).", "RPBE single point of a partly opened cut, in VASP, 2 runs (28 to 29 atoms): 758 to 867 s each on 32 vCPUs (AMD EPYC).", "r²SCAN+rVV10 single point of the closed cell, in VASP, 2 runs (28 to 29 atoms): 573 to 1,248 s each on 32 vCPUs (AMD EPYC, Intel Xeon).", "r²SCAN+rVV10 single point of a slab, in VASP, 4 runs (28 to 29 atoms): 882 to 5,646 s each on 32 vCPUs (AMD EPYC, Intel Xeon).", "r²SCAN+rVV10 single point of a partly opened cut, in VASP, 2 runs (28 to 29 atoms): 1,178 to 1,952 s each on 32 vCPUs (AMD EPYC).", "a search of a guest's sites under the faces on the learned potential PET-MAD (28 atoms): 53 s on 16 vCPUs (AMD EPYC).", "a search of a guest's sites in the crystal on the learned potential PET-MAD (28 atoms): 126 s on 16 vCPUs (AMD EPYC).", "r²SCAN relaxation of the crystal with its guest, in VASP (29 atoms): 1,089 s on 32 vCPUs (AMD EPYC).", "r²SCAN relaxation of the crystal with its guest, from a shake, in VASP (29 atoms): 5,641 s on 32 vCPUs (AMD EPYC)."]}